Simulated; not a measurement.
{"material": "P6₃/mmc LiNbO₂(0001) on P6₃/m Ba₄Ta₂O₉(0001)", "family": "junctions of semiconductors and insulators", "design": {"substrate": "Ba4Ta2O9", "film": "LiNbO2", "fit": 1}, "method": "One abrupt interface between two stoichiometric slabs in vacuum, at 0 K, with the film strained to the substrate. Indices are on the axes of each space group's standard setting. Each crystal was relaxed beforehand in r²SCAN+rVV10 in VASP. The learned potential PET-MAD ranked its faces and endings, and with D3 chose the arrangement, and but for magnetic metals and some other magnets set the film's thinning and inner displacements and each slab's far face, which DFT holds as they are. r²SCAN+rVV10 in our DFT code (PAW, 480 eV, dipole correction) relaxed up to 6 Å on each side of the interface, and the same atoms of each slab alone, for up to three pairs of endings. The values are those of the pair with the highest work of separation less the cost of its two cuts, which is the potential's less what the bare slabs gain in DFT. Band edges are those of the unstrained bulk crystals in HSE06, plus any spin–orbit shift from r²SCAN in VASP, lined up by the atoms' potentials in each slab's middle, and followed to the interface along any field there.", "check_against_measurements": {"summary": "The valence offsets were compared with published measurements on 103 pairs, whatever face was measured, and the conduction offsets on 40, many of them derived from measured gaps. They were 0.91 and 0.93 eV off (root mean square). Half of the valence offsets were within 0.38 eV, but 19 missed by over 1 eV, and the worst by 3.9 eV. Sorted afterwards, those with a face that is said to be made neutral by a partly filled plane, or with a warning of a field, did no better than predicting no change, and those with a gap of over 6 eV were about 1.2 eV off. The work and the dipole are unchecked. About a fifth of the library was added after this comparison: most of its magnets, ordered alloys and semimetals, every crystal of over 24 atoms, and those with Pr, Nd or a noble gas.", "properties": {"valence offset": {"bar": "missed, with a mean error in a change of 0.92 eV, against a bar of 0.35 and 1.76 for predicting no change", "least_change_taken_as_resolved": "0.95 eV"}, "conduction offset": {"bar": "missed, with a mean error in a change of 0.70 eV, against a bar of 0.35 and 1.42 for predicting no change", "least_change_taken_as_resolved": "0.95 eV"}}}, "warnings": ["Only those faces of Ba₄Ta₂O₉ that have small cells were tried, so it may have one of lower energy.", "Nothing tests how far the two crystals would react in time, or whether this interface could be grown. Other faces, endings or oxygen contents can give very different values."], "caution": "Some of these results are doubtful; see the notes after them.", "substrate": {"formula": "Ba4Ta2O9", "space_group": "P6_3/m", "lattice_lengths_A": [6.069, 6.069, 16.417], "face": "(0001)", "cells_in_the_ending": 2, "outer_planes_before_relaxing": "Ba, O₆ at 1.8 Å, Ba₂ at 2.2 Å, Ta₂ at 2.6 Å", "on_the_relaxed_bare_face": "each element's outermost atom lies at a depth of 0.0 Å for Ba, 1.3 Å for O and 2.3 Å for Ta", "hse06_gap_eV": 5.6, "r2scan_rvv10_gap_without_spin_orbit_coupling_eV": 4.56, "spin_orbit_coupling_included": true, "bare_ionisation_energy_eV": 4.29, "bare_electron_affinity_eV": -1.31}, "film": {"formula": "LiNbO2", "space_group": "P6_3/mmc", "lattice_lengths_A": [2.896, 2.896, 10.366], "face": "(0001)", "cells_in_the_ending": 2, "outer_planes_before_relaxing": "Li, O₂ at 1.3 Å, Nb₂ at 2.6 Å", "on_the_relaxed_bare_face": "each element's outermost atom lies at a depth of 0.0 Å for Li, 0.8 Å for O and 2.1 Å for Nb", "note": "The lattice lengths are the unstrained crystal's, and the bare levels the strained film's.", "hse06_gap_eV": 2.36, "r2scan_rvv10_gap_without_spin_orbit_coupling_eV": 1.85, "spin_orbit_coupling_included": true, "bare_ionisation_energy_eV": 2.06, "bare_electron_affinity_eV": -0.3}, "fit": "8 cells of LiNbO₂(0001) on 2 of Ba₄Ta₂O₉(0001), with [11-20] along [11-20], in 63.8 Å² and 218 atoms; the film is strained by +4.8% and +4.8% in the plane and −1.6% along its normal", "values": {"valence_offset_eV": 3.27, "conduction_offset_eV": 0.03, "work_of_separation_J_per_m2": 1.42, "shortest_distance_across_A": 1.84, "interface_dipole_eV": 1.05, "alignment": "between types I and II, as the two conduction edges are nearly level"}, "standard_errors": {"valence_offset_eV": 0.06, "conduction_offset_eV": 0.06, "interface_dipole_eV": 0.06}, "definitions": {"valence_offset_eV": "The film's valence edge less the substrate's.", "conduction_offset_eV": "The film's conduction edge less the substrate's.", "work_of_separation_J_per_m2": "The energy to part the interface into two relaxed slabs, with the film still strained.", "shortest_distance_across_A": "The shortest distance between an atom of the substrate and one of the film.", "interface_dipole_eV": "How far joining raises the film's levels against the substrate's, from where a common vacuum level puts them.", "standard_errors": "Rough allowances for tied endings, a field in a slab, charge in r²SCAN's bands or a semimetal's gap on the k-mesh. They aren't statistical, and leave out the method's own error."}, "search": ["the learned potential PET-MAD, with D3's dispersion, relaxed 32 placings, and has a work of separation of 1.63 J/m² for this one", "Ba₄Ta₂O₉(0001) is made neutral by a partly filled outer plane, and ends, before relaxing and in 2 cells of its face, in Ba, O₆ at 1.8 Å, Ba₂ at 2.2 Å, Ta₂ at 2.6 Å", "LiNbO₂(0001) is made neutral by a partly filled outer plane, and ends, before relaxing and in 2 cells of its face, in Li, O₂ at 1.3 Å, Nb₂ at 2.6 Å"], "other_endings": [], "bonding": "shortest distance across 1.84 Å (Li–O, the film's atom first); contacts within 1.17 times their covalent radii and 0.7 Å of both atoms' shortest: Li–O 6.3 per nm² at 1.84–1.92 Å, O–Ba 4.7 per nm² at 2.56–2.79 Å, Nb–Ba 1.6 per nm² at 3.23 Å", "structure": {"cell_A": [[6.069, 0.0, 0.0], [0.0, 10.513, 0.0], [0.0, 0.0, 57.6]], "symbols": "Ba O O O O O O Ba Ba Ta Ta Ba O O O Ba O O O Ta Ta Ba Ba O O O O O O Ba Ba O O O O O O Ba Ba Ta Ta Ba O O O Ba O O O Ta Ta Ba Ba O O O O O O Ba Ba O O O O O O Ba Ba Ta Ta Ba O O O Ba O O O Ta Ta Ba Ba O O O O O O Ba Li O O Nb Nb O O Li Li O O Nb Nb O O Li Li O O Nb Nb O O Li Li O O Nb Nb O O Li Li O O Nb Nb O O Li Li O O Nb Nb O O Li Li O O Nb Nb O O Li Li O O Nb Nb O O Li Li O O Nb Nb O O Li Li O O Nb Nb O O Li Li O O Nb Nb O O Li Li O O Nb Nb O O Li Li O O Nb Nb O O Li Li O O Nb Nb O O Li Li O O Nb Nb O O Li Li O O Nb Nb O O Li", "substrate_atoms": 90, "positions_from_the_learned_potential_A": [[0.04, 10.47, 6.57], [4.8, 9.13, 8.05], [2.01, 10.03, 7.89], [2.61, 7.18, 8.08], [1.55, 4.03, 8.11], [4.76, 4.54, 8.14], [5.71, 1.76, 8.06], [3.03, 1.91, 8.53], [0.04, 6.81, 8.4], [3.09, 8.76, 8.89], [6.05, 3.47, 8.91], [6.07, 0.0, 10.49], [1.6, 8.31, 10.36], [3.35, 10.29, 10.39], [4.21, 7.77, 10.39], [3.04, 5.26, 10.23], [4.61, 2.93, 10.43], [0.26, 5.0, 10.39], [1.18, 2.47, 10.42], [3.03, 8.76, 11.88], [-0.0, 3.5, 11.88], [3.03, 1.75, 12.33], [-0.0, 7.01, 12.33], [2.62, 7.12, 12.73], [4.66, 9.22, 12.73], [1.82, 9.94, 12.73], [5.65, 1.86, 12.73], [1.63, 3.97, 12.73], [4.85, 4.69, 12.73], [0.0, 0.0, 14.5], [3.03, 5.26, 14.5], [3.45, 3.39, 16.28], [1.4, 1.29, 16.28], [4.25, 0.57, 16.28], [0.42, 8.65, 16.28], [4.44, 6.55, 16.28], [1.21, 5.83, 16.28], [3.03, 8.76, 16.67], [-0.0, 3.5, 16.67], [3.03, 1.75, 17.12], [-0.0, 7.01, 17.12], [0.0, 0.0, 18.61], [4.49, 2.26, 18.61], [2.74, 0.23, 18.61], [1.87, 2.76, 18.61], [3.03, 5.26, 18.61], [1.46, 7.52, 18.61], [5.78, 5.49, 18.61], [4.9, 8.02, 18.61], [3.03, 1.75, 20.09], [-0.0, 7.01, 20.09], [3.03, 8.76, 20.54], [-0.0, 3.5, 20.54], [1.4, 1.29, 20.94], [4.25, 0.57, 20.94], [3.45, 3.39, 20.94], [4.44, 6.55, 20.94], [1.21, 5.83, 20.94], [0.42, 8.65, 20.94], [0.0, 0.0, 22.71], [3.03, 5.26, 22.71], [4.66, 9.22, 24.48], [1.82, 9.94, 24.48], [2.62, 7.12, 24.48], [1.63, 3.97, 24.48], [4.85, 4.69, 24.48], [5.65, 1.86, 24.48], [3.03, 1.75, 24.88], [-0.0, 7.01, 24.88], [3.03, 8.76, 25.31], [0.01, 3.49, 25.33], [0.03, 0.0, 26.85], [1.56, 8.26, 26.76], [3.3, 10.25, 26.9], [4.24, 7.77, 26.79], [3.05, 5.22, 26.66], [4.71, 3.01, 26.94], [0.36, 4.98, 26.84], [1.18, 2.41, 26.73], [3.03, 8.7, 28.26], [0.21, 3.4, 28.28], [3.2, 1.44, 29.12], [0.05, 7.14, 28.7], [2.67, 6.94, 28.87], [4.53, 9.2, 29.3], [1.7, 9.59, 29.28], [5.83, 1.85, 29.28], [1.98, 3.65, 28.92], [5.51, 4.72, 29.46], [3.18, 5.17, 30.45], [3.18, 1.36, 51.03], [1.67, 2.24, 50.23], [0.07, 10.08, 50.15], [0.09, 3.08, 48.94], [4.68, 0.47, 48.86], [1.6, 2.2, 47.63], [0.13, 10.11, 47.58], [3.12, 1.33, 46.35], [0.12, 1.35, 46.36], [0.11, 3.09, 45.1], [4.66, 0.46, 45.1], [1.63, 2.22, 43.81], [0.11, 10.1, 43.81], [0.11, 3.09, 42.51], [4.66, 0.46, 42.51], [3.15, 1.34, 41.26], [0.11, 1.34, 41.26], [1.63, 2.22, 40.0], [0.11, 10.1, 40.0], [0.11, 3.09, 38.7], [4.66, 0.46, 38.7], [1.63, 2.21, 37.41], [0.11, 10.1, 37.41], [3.15, 1.33, 36.13], [0.11, 1.35, 36.13], [0.11, 3.05, 34.94], [4.65, 0.46, 34.87], [1.64, 2.22, 33.59], [0.11, 10.11, 33.57], [0.11, 3.1, 32.36], [4.69, 0.46, 32.26], [0.06, 1.45, 31.1], [1.66, 3.99, 51.03], [0.15, 4.87, 50.23], [4.63, 2.2, 50.15], [4.64, 5.71, 48.94], [3.16, 3.1, 48.86], [0.09, 4.83, 47.63], [4.68, 2.23, 47.58], [1.61, 3.96, 46.35], [4.67, 3.97, 46.36], [4.66, 5.72, 45.1], [3.15, 3.09, 45.1], [0.11, 4.84, 43.81], [4.66, 2.22, 43.81], [4.66, 5.72, 42.51], [3.15, 3.09, 42.51], [1.63, 3.97, 41.26], [4.66, 3.97, 41.26], [0.11, 4.84, 40.0], [4.66, 2.22, 40.0], [4.66, 5.72, 38.7], [3.15, 3.09, 38.7], [0.11, 4.84, 37.41], [4.66, 2.21, 37.41], [1.63, 3.94, 36.18], [4.66, 3.94, 36.18], [4.65, 5.76, 34.97], [3.14, 3.07, 34.94], [0.11, 4.84, 33.72], [4.65, 2.22, 33.59], [4.73, 5.67, 32.43], [3.15, 3.12, 32.38], [0.11, 4.58, 31.16], [0.14, 6.62, 51.03], [4.7, 7.5, 50.23], [3.11, 4.82, 50.15], [3.12, 8.34, 48.94], [1.64, 5.73, 48.86], [4.64, 7.46, 47.63], [3.17, 4.86, 47.58], [0.09, 6.59, 46.35], [3.15, 6.6, 46.36], [3.15, 8.35, 45.1], [1.63, 5.72, 45.1], [4.66, 7.47, 43.81], [3.15, 4.84, 43.81], [3.15, 8.35, 42.51], [1.63, 5.72, 42.51], [0.11, 6.6, 41.26], [3.15, 6.6, 41.26], [4.66, 7.47, 40.0], [3.15, 4.84, 40.0], [3.15, 8.35, 38.7], [1.63, 5.72, 38.7], [4.66, 7.47, 37.41], [3.15, 4.84, 37.41], [0.11, 6.62, 36.16], [3.14, 6.61, 36.15], [3.14, 8.37, 34.85], [1.63, 5.76, 34.96], [4.66, 7.47, 33.58], [3.14, 4.84, 33.69], [3.14, 8.37, 32.26], [1.55, 5.66, 32.4], [4.64, 9.2, 31.16], [4.7, 9.24, 51.03], [3.19, 10.12, 50.23], [1.59, 7.45, 50.15], [1.61, 0.45, 48.94], [0.13, 8.36, 48.86], [3.12, 10.09, 47.63], [1.65, 7.48, 47.58], [4.64, 9.21, 46.35], [1.64, 9.23, 46.36], [1.63, 0.46, 45.1], [0.11, 8.35, 45.1], [3.15, 10.1, 43.81], [1.63, 7.47, 43.81], [1.63, 0.46, 42.51], [0.11, 8.35, 42.51], [4.66, 9.22, 41.26], [1.63, 9.22, 41.26], [3.15, 10.1, 40.0], [1.63, 7.47, 40.0], [1.63, 0.46, 38.7], [0.11, 8.35, 38.7], [3.15, 10.1, 37.41], [1.63, 7.47, 37.41], [4.66, 9.23, 36.12], [1.63, 9.23, 36.12], [1.63, 0.46, 34.87], [0.11, 8.36, 34.87], [3.14, 10.12, 33.55], [1.62, 7.47, 33.57], [1.59, 0.47, 32.26], [0.11, 8.38, 32.25], [1.64, 9.27, 31.14]], "relaxed_positions_A": [[0.04, 10.47, 6.57], [4.8, 9.13, 8.05], [2.01, 10.03, 7.89], [2.61, 7.18, 8.08], [1.55, 4.03, 8.11], [4.76, 4.54, 8.14], [5.71, 1.76, 8.06], [3.03, 1.91, 8.53], [0.04, 6.81, 8.4], [3.09, 8.76, 8.89], [6.05, 3.47, 8.91], [6.07, 0.0, 10.49], [1.6, 8.31, 10.36], [3.35, 10.29, 10.39], [4.21, 7.77, 10.39], [3.04, 5.26, 10.23], [4.61, 2.93, 10.43], [0.26, 5.0, 10.39], [1.18, 2.47, 10.42], [3.03, 8.76, 11.88], [0.0, 3.5, 11.88], [3.03, 1.75, 12.33], [0.0, 7.01, 12.33], [2.62, 7.12, 12.73], [4.66, 9.22, 12.73], [1.82, 9.94, 12.73], [5.65, 1.86, 12.73], [1.63, 3.97, 12.73], [4.85, 4.69, 12.73], [0.0, 0.0, 14.5], [3.03, 5.26, 14.5], [3.45, 3.39, 16.28], [1.4, 1.29, 16.28], [4.25, 0.57, 16.28], [0.42, 8.65, 16.28], [4.44, 6.55, 16.28], [1.21, 5.83, 16.28], [3.03, 8.76, 16.67], [0.0, 3.5, 16.67], [3.03, 1.75, 17.12], [0.0, 7.01, 17.12], [0.0, 0.0, 18.61], [4.49, 2.26, 18.61], [2.74, 0.23, 18.61], [1.87, 2.76, 18.61], [3.03, 5.26, 18.61], [1.46, 7.52, 18.61], [5.78, 5.49, 18.61], [4.9, 8.02, 18.61], [3.03, 1.75, 20.09], [0.0, 7.01, 20.09], [3.03, 8.76, 20.54], [0.0, 3.5, 20.54], [1.4, 1.29, 20.94], [4.25, 0.57, 20.94], [3.45, 3.39, 20.94], [4.44, 6.55, 20.94], [1.21, 5.83, 20.94], [0.42, 8.65, 20.94], [0.0, 0.0, 22.71], [3.03, 5.26, 22.71], [4.66, 9.22, 24.48], [1.82, 9.94, 24.48], [2.62, 7.12, 24.48], [1.63, 3.97, 24.48], [4.85, 4.69, 24.48], [5.65, 1.86, 24.48], [3.03, 1.75, 24.88], [0.0, 7.01, 24.88], [3.03, 8.76, 25.31], [0.01, 3.49, 25.33], [0.03, 0.01, 26.88], [1.56, 8.27, 26.75], [3.3, 10.25, 26.9], [4.25, 7.77, 26.78], [3.06, 5.2, 26.68], [4.72, 3.01, 26.93], [0.37, 4.99, 26.83], [1.18, 2.4, 26.72], [3.03, 8.71, 28.26], [0.21, 3.39, 28.28], [3.2, 1.43, 29.25], [0.04, 7.13, 28.68], [2.67, 6.94, 28.85], [4.54, 9.21, 29.29], [1.71, 9.62, 29.27], [5.85, 1.83, 29.26], [1.99, 3.65, 28.88], [5.49, 4.71, 29.45], [3.15, 5.17, 30.46], [3.17, 1.36, 51.04], [1.66, 2.24, 50.25], [0.06, 10.08, 50.17], [0.08, 3.08, 48.95], [4.67, 0.47, 48.88], [1.59, 2.2, 47.64], [0.12, 10.11, 47.6], [3.11, 1.33, 46.37], [0.11, 1.34, 46.38], [0.1, 3.09, 45.12], [4.65, 0.46, 45.12], [1.62, 2.21, 43.82], [0.1, 10.1, 43.82], [0.1, 3.09, 42.53], [4.65, 0.46, 42.53], [3.14, 1.34, 41.27], [0.1, 1.34, 41.27], [1.62, 2.21, 40.02], [0.1, 10.1, 40.02], [0.1, 3.09, 38.72], [4.65, 0.46, 38.72], [1.62, 2.21, 37.42], [0.1, 10.1, 37.42], [3.14, 1.33, 36.14], [0.1, 1.35, 36.14], [0.1, 3.05, 34.92], [4.64, 0.46, 34.84], [1.63, 2.22, 33.58], [0.1, 10.11, 33.56], [0.1, 3.11, 32.35], [4.68, 0.47, 32.24], [0.07, 1.45, 31.13], [1.65, 3.99, 51.04], [0.14, 4.87, 50.25], [4.62, 2.19, 50.17], [4.63, 5.71, 48.95], [3.15, 3.1, 48.88], [0.08, 4.83, 47.64], [4.67, 2.23, 47.6], [1.6, 3.96, 46.37], [4.66, 3.97, 46.38], [4.65, 5.72, 45.12], [3.14, 3.09, 45.12], [0.1, 4.84, 43.82], [4.65, 2.21, 43.82], [4.65, 5.72, 42.53], [3.14, 3.09, 42.53], [1.62, 3.97, 41.27], [4.65, 3.97, 41.27], [0.1, 4.84, 40.02], [4.65, 2.21, 40.02], [4.65, 5.72, 38.72], [3.14, 3.09, 38.72], [0.1, 4.84, 37.42], [4.65, 2.21, 37.42], [1.63, 3.93, 36.19], [4.65, 3.94, 36.19], [4.65, 5.75, 34.94], [3.13, 3.05, 34.92], [0.1, 4.84, 33.71], [4.64, 2.22, 33.58], [4.73, 5.65, 32.41], [3.14, 3.13, 32.37], [0.04, 4.6, 31.18], [0.13, 6.62, 51.04], [4.69, 7.5, 50.25], [3.1, 4.82, 50.17], [3.11, 8.33, 48.95], [1.63, 5.73, 48.88], [4.63, 7.46, 47.64], [3.16, 4.86, 47.6], [0.08, 6.59, 46.37], [3.14, 6.6, 46.38], [3.14, 8.35, 45.12], [1.62, 5.72, 45.12], [4.65, 7.47, 43.82], [3.13, 4.84, 43.82], [3.14, 8.35, 42.53], [1.62, 5.72, 42.53], [0.1, 6.59, 41.27], [3.14, 6.59, 41.27], [4.65, 7.47, 40.02], [3.13, 4.84, 40.02], [3.14, 8.35, 38.72], [1.62, 5.72, 38.72], [4.65, 7.47, 37.42], [3.14, 4.84, 37.42], [0.1, 6.62, 36.16], [3.14, 6.6, 36.15], [3.13, 8.37, 34.83], [1.62, 5.75, 34.93], [4.66, 7.47, 33.56], [3.14, 4.83, 33.67], [3.13, 8.38, 32.25], [1.53, 5.65, 32.39], [4.65, 9.21, 31.17], [4.69, 9.24, 51.04], [3.18, 10.12, 50.25], [1.58, 7.45, 50.17], [1.6, 0.45, 48.95], [0.12, 8.36, 48.88], [3.11, 10.09, 47.64], [1.64, 7.48, 47.6], [4.63, 9.21, 46.37], [1.62, 9.23, 46.38], [1.62, 0.46, 45.12], [0.1, 8.35, 45.12], [3.13, 10.1, 43.82], [1.62, 7.47, 43.82], [1.62, 0.46, 42.53], [0.1, 8.35, 42.53], [4.65, 9.22, 41.27], [1.62, 9.22, 41.27], [3.13, 10.1, 40.02], [1.62, 7.47, 40.02], [1.62, 0.46, 38.72], [0.1, 8.35, 38.72], [3.14, 10.1, 37.42], [1.62, 7.47, 37.42], [4.65, 9.23, 36.13], [1.63, 9.23, 36.12], [1.62, 0.46, 34.84], [0.1, 8.37, 34.84], [3.13, 10.11, 33.54], [1.61, 7.48, 33.55], [1.58, 0.48, 32.24], [0.1, 8.38, 32.24], [1.61, 9.28, 31.14]], "largest_force_eV_per_A": 0.068}, "notes_on_the_results": {"warnings": ["The slab of Ba₄Ta₂O₉ carries a field, by which its levels are put 0.41 eV lower at the interface than in its middle. The values are less sure for that.", "Ba₄Ta₂O₉'s bare levels, and so the dipole, are those of its partly filled plane, and may be far from a real surface's. So may the line-up, where the crystals hardly bond.", "In the slab of LiNbO₂, the elements' potentials have shifted from the bulk's by amounts that differ by 0.48 eV, and their mean places its edges.", "Alone, the slab of LiNbO₂ has states deep in its gap, as a face that isn't fully reconstructed does. Its bare levels, the dipole and the work may therefore be far from a real surface's, and so may the line-up where the crystals hardly bond.", "The joined cell has rearranged, moving an atom of Li in LiNbO₂ by 3.0 Å, and another search could end elsewhere."]}, "run_times": ["structure search with the learned potential PET-MAD and D3 (218 atoms): 466 s on 16 vCPUs (AMD EPYC).", "r²SCAN+rVV10 potentials and edges of a bulk crystal in our DFT code, 2 runs (8 to 30 atoms): 8 to 9 s each on 16 vCPUs (AMD EPYC).", "HSE06 band edges of a bulk crystal in our DFT code (30 atoms): 21 s on 60 vCPUs (AMD EPYC).", "HSE06 band edges of a bulk crystal in our DFT code (8 atoms): 5 s on 16 vCPUs (AMD EPYC).", "r²SCAN+rVV10 relaxation of a slab in our DFT code (218 atoms): 6,822 s on 16 vCPUs (Intel Xeon).", "r²SCAN+rVV10 single point of a slab in our DFT code (218 atoms): 1,246 s on 16 vCPUs (Intel Xeon).", "r²SCAN+rVV10 relaxation of a slab in our DFT code, 2 runs (90 to 128 atoms): 160 to 320 s each on 16 vCPUs (AMD EPYC, Intel Xeon).", "r²SCAN+rVV10 single point of a slab in our DFT code, 2 runs (90 to 128 atoms): 49 to 66 s each on 16 vCPUs (AMD EPYC, Intel Xeon)."]}